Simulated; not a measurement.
{"material": "Im-3m Li(110) on P4/nmm ThOTe(001)", "family": "metals on semiconductors and insulators", "design": {"substrate": "ThOTe", "film": "Li", "fit": 1}, "method": "One abrupt interface between two stoichiometric slabs in vacuum, at 0 K, with the film strained to the substrate. Indices are on the axes of each space group's standard setting. Each crystal was relaxed beforehand in r²SCAN+rVV10 in VASP. The learned potential PET-MAD ranked its faces and endings, and with D3 chose the arrangement, and but for magnetic metals and some other magnets set the film's thinning and inner displacements and each slab's far face, which DFT holds as they are. r²SCAN+rVV10 in our DFT code (PAW, 480 eV, dipole correction) relaxed up to 6 Å on each side of the interface, and the same atoms of each slab alone, for up to three pairs of endings. The values are those of the pair with the highest work of separation less the cost of its two cuts, which is the potential's less what the bare slabs gain in DFT. Band edges are those of the unstrained bulk crystals in HSE06, plus any spin–orbit shift from r²SCAN in VASP, lined up by the atoms' potentials in each slab's middle, and followed to the interface along any field there.", "check_against_measurements": {"summary": "The barriers were compared with published measurements on 249 pairs, whatever face was measured and with a pair's two barriers related by its measured gap, and were 0.45 eV off for electrons and 0.53 for holes (root mean square), with the largest misses on wide gaps. Their differences between two substrates under one metal beat predicting none, though for electrons only narrowly without the gaps of over 5 eV, but those between two metals on one substrate didn't: they were 0.44 eV off against 0.38, though 70% of those measured at 0.2 eV or more had the right sign. The works were compared with those of 62 pairs, mostly from liquid drops on ceramics or glass and then raised by 28% (the median by which the solid metals' calculated surface energies exceed their liquids' measured surface tensions), and were 0.76 J/m² too high on average, most of all on nitrides, SiC and diamond, and their differences were worse than predicting none (1.04 against 0.54 J/m²). The dipole is unchecked. Where two metals' barriers were calculated to differ by 0.65 eV or more, the measured difference was typically a third of that, so a ranking of metals is the calculation's, and may not hold in real contacts. The 25 electron barriers that were calculated at 0.6 eV or less, with 1.5 eV or more for holes, were 0.5 eV too low on average. About a fifth of the library was added after this comparison: most of its magnets, ordered alloys and semimetals, every crystal of over 24 atoms, and those with Pr, Nd or a noble gas. Eleven electron barriers with those metals, seven of them Cr's, were then 0.77 eV off, or 0.43 without Cr on BN, which was 2.2 eV too low. Three more were stopped unfinished.", "properties": {"electron barrier": {"bar": "missed, with an error in a change of substrate of 0.63 eV, against a bar of 0.40 and 1.31 for predicting no change", "least_change_taken_as_resolved": "0.65 eV"}, "hole barrier": {"bar": "missed, with an error in a change of substrate of 0.80 eV, against a bar of 0.40 and 1.71 for predicting no change", "least_change_taken_as_resolved": "0.8 eV"}}, "failed": {"a barrier's change between two metals on one substrate": "an error of 0.44 eV, against a bar of 0.40 and 0.38 for predicting no change", "work of separation": "an error in a change of 1.04 J/m², against a bar of 0.45 and 0.54 for predicting no change"}}, "known_limit": "Against measurements of liquid metals on crystals with a gap, this method's works of separation did worse than predicting no change. They are those of ideal, clean faces, and can be many times the measured ones, above all on diamond, SiC and nitrides.", "warnings": ["Nothing tests how far the two crystals would react in time, or whether this interface could be grown. Other faces, endings or oxygen contents can give very different values."], "caution": "Some of these results are doubtful; see the notes after them.", "substrate": {"formula": "ThOTe", "space_group": "P4/nmm", "lattice_lengths_A": [4.131, 4.131, 7.666], "face": "(001)", "cells_in_the_ending": 1, "outer_planes_before_relaxing": "Te, Th at 1.5 Å, O₂ at 2.8 Å", "on_the_relaxed_bare_face": "each element's outermost atom lies at a depth of 0.0 Å for Te, 1.6 Å for Th and 2.9 Å for O", "hse06_gap_eV": 0.54, "r2scan_rvv10_gap_without_spin_orbit_coupling_eV": 0.61, "spin_orbit_coupling_included": true, "bare_ionisation_energy_eV": 5.44, "bare_electron_affinity_eV": 4.9}, "film": {"formula": "Li", "space_group": "Im-3m", "lattice_lengths_A": [3.474, 3.474, 3.474], "face": "(110)", "cells_in_the_ending": 1, "outer_planes_before_relaxing": "Li, Li at 2.5 Å", "note": "The lattice lengths are the unstrained crystal's, and the bare levels the strained film's.", "bare_work_function_eV": 3.26}, "fit": "10 cells of Li(110) on 5 of ThOTe(001), with [1-13] along [110], in 85.3 Å² and 140 atoms; the film is strained by +1.7% and −1.7% in the plane and −0.5% along its normal", "values": {"electron_barrier_eV": -0.39, "hole_barrier_eV": 0.93, "work_of_separation_J_per_m2": 1.03, "shortest_distance_across_A": 2.76, "interface_dipole_eV": -1.25}, "standard_errors": {"electron_barrier_eV": 0.39, "hole_barrier_eV": 0.39, "interface_dipole_eV": 0.39}, "definitions": {"electron_barrier_eV": "The substrate's conduction edge less the Fermi level.", "hole_barrier_eV": "The Fermi level less the substrate's valence edge.", "work_of_separation_J_per_m2": "The energy to part the interface into two relaxed slabs, with the film still strained.", "shortest_distance_across_A": "The shortest distance between an atom of the substrate and one of the film.", "interface_dipole_eV": "How far joining raises the film's levels against the substrate's, from where a common vacuum level puts them.", "standard_errors": "Rough allowances for tied endings, a field in a slab, charge in r²SCAN's bands or a semimetal's gap on the k-mesh. They aren't statistical, and leave out the method's own error."}, "search": ["the learned potential PET-MAD, with D3's dispersion, relaxed 32 placings, and has a work of separation of 1.38 J/m² for this one", "ThOTe ends, before relaxing and in one cell of its face, in Te, Th at 1.5 Å, O₂ at 2.8 Å"], "other_endings": [], "bonding": "shortest distance across 2.76 Å (Li–Te, the film's atom first); contacts within 1.17 times their covalent radii and 0.7 Å of both atoms' shortest: Li–Te 23.4 per nm² at 2.76–2.84 Å", "structure": {"cell_A": [[4.131, 4.131, 0.0], [-12.392, 8.261, 0.0], [0.0, 0.0, 46.08]], "symbols": "Te Th O O Th Te Te Th O O Th Te Te Th O O Th Te Te Th O O Th Te Te Th O O Th Te Te Th O O Th Te Te Th O O Th Te Te Th O O Th Te Te Th O O Th Te Te Th O O Th Te Te Th O O Th Te Te Th O O Th Te Te Th O O Th Te Te Th O O Th Te Te Th O O Th Te Li Li Li Li Li Li Li Li Li Li Li Li Li Li Li Li Li Li Li Li Li Li Li Li Li Li Li Li Li Li Li Li Li Li Li Li Li Li Li Li Li Li Li Li Li Li Li Li Li Li", "substrate_atoms": 90, "positions_from_the_learned_potential_A": [[-6.2, 8.26, 6.77], [-8.27, 10.33, 8.32], [-8.26, 8.26, 9.56], [-6.2, 10.33, 9.56], [-6.2, 8.26, 10.83], [-8.26, 10.33, 12.29], [-6.2, 8.26, 14.42], [-8.26, 10.33, 15.91], [-8.26, 8.26, 17.19], [-6.2, 10.33, 17.19], [-6.2, 8.26, 18.47], [-8.26, 10.33, 19.96], [-6.2, 8.26, 22.09], [-8.27, 10.33, 23.43], [-8.27, 8.25, 24.84], [-6.2, 10.32, 24.84], [-6.21, 8.26, 25.94], [-8.27, 10.31, 27.72], [-2.07, 4.13, 6.77], [-4.13, 6.2, 8.32], [-4.13, 4.13, 9.56], [-2.07, 6.2, 9.56], [-2.07, 4.13, 10.83], [-4.13, 6.2, 12.29], [-2.07, 4.13, 14.42], [-4.13, 6.2, 15.91], [-4.13, 4.13, 17.19], [-2.07, 6.2, 17.19], [-2.07, 4.13, 18.47], [-4.13, 6.2, 19.96], [-2.07, 4.13, 22.09], [-4.13, 6.19, 23.43], [-4.13, 4.13, 24.84], [-2.06, 6.19, 24.84], [-2.06, 4.13, 25.95], [-4.14, 6.18, 27.72], [-2.07, 8.26, 6.77], [-8.27, 6.2, 8.32], [-4.13, 8.26, 9.56], [-6.2, 6.2, 9.56], [-2.07, 8.26, 10.83], [-8.26, 6.2, 12.29], [-2.07, 8.26, 14.42], [-8.26, 6.2, 15.91], [-4.13, 8.26, 17.19], [-6.2, 6.2, 17.19], [-2.07, 8.26, 18.47], [-8.26, 6.2, 19.96], [-2.07, 8.26, 22.09], [-8.27, 6.19, 23.43], [-4.13, 8.25, 24.84], [-6.2, 6.19, 24.84], [-2.07, 8.26, 25.94], [-8.29, 6.16, 27.71], [-10.33, 8.26, 6.77], [-0.0, 2.06, 8.32], [-8.26, 12.39, 9.56], [2.06, 2.07, 9.56], [-10.33, 8.26, 10.83], [-0.0, 2.07, 12.29], [-10.33, 8.26, 14.42], [-0.0, 2.07, 15.91], [0.0, 0.0, 17.19], [-10.33, 10.33, 17.19], [-10.33, 8.26, 18.47], [-0.0, 2.07, 19.96], [-10.33, 8.26, 22.09], [-0.0, 2.06, 23.43], [-8.26, 12.39, 24.84], [-10.33, 10.32, 24.84], [-10.33, 8.26, 25.95], [0.01, 2.07, 27.72], [2.06, 4.13, 6.77], [-0.0, 6.2, 8.32], [-0.0, 4.13, 9.56], [-2.07, 2.07, 9.56], [2.06, 4.13, 10.83], [-0.0, 6.2, 12.29], [2.07, 4.13, 14.42], [-0.0, 6.2, 15.91], [-0.0, 4.13, 17.19], [-2.07, 2.07, 17.19], [2.07, 4.13, 18.47], [-0.0, 6.2, 19.96], [2.07, 4.13, 22.09], [-0.0, 6.2, 23.43], [0.01, 4.13, 24.84], [-2.06, 2.07, 24.84], [2.07, 4.13, 25.95], [0.02, 6.21, 27.71], [0.44, 4.55, 39.31], [-3.06, 2.06, 36.97], [0.45, 4.53, 34.56], [0.38, 6.33, 32.06], [0.01, 4.18, 29.6], [-1.22, 7.03, 39.31], [-4.71, 4.54, 36.97], [-1.2, 7.01, 34.56], [-5.04, 5.0, 32.12], [-2.01, 6.36, 29.58], [-2.46, 3.72, 39.31], [-1.82, 5.36, 36.97], [-2.44, 3.71, 34.56], [-1.96, 4.61, 32.0], [-3.94, 4.16, 29.58], [-5.76, 8.68, 39.31], [-9.26, 6.19, 36.97], [-5.74, 8.66, 34.56], [-8.65, 6.05, 32.06], [-6.25, 10.33, 29.61], [-7.0, 5.38, 39.31], [-6.36, 7.02, 36.97], [-6.98, 5.36, 34.56], [-6.27, 7.76, 32.0], [-6.28, 5.96, 29.6], [-4.11, 6.2, 39.31], [-3.47, 7.84, 36.97], [-4.09, 6.18, 34.56], [-3.11, 7.48, 32.12], [-4.37, 8.19, 29.58], [-7.41, 11.16, 39.31], [-10.91, 8.67, 36.97], [-7.4, 11.14, 34.56], [-10.55, 8.37, 32.07], [4.12, 4.12, 29.61], [-8.65, 7.85, 39.31], [-8.02, 9.49, 36.97], [-8.64, 7.84, 34.56], [-8.13, 10.02, 32.04], [-8.27, 8.19, 29.6], [-0.8, 1.24, 39.31], [-0.17, 2.89, 36.97], [-0.79, 1.23, 34.56], [-0.12, 2.36, 32.04], [-2.01, 2.07, 29.61], [-10.3, 10.33, 39.31], [2.72, 3.71, 36.97], [-10.29, 10.31, 34.56], [2.29, 4.02, 32.06], [-10.33, 10.3, 29.63]], "relaxed_positions_A": [[-6.2, 8.26, 6.77], [-8.27, 10.33, 8.32], [-8.26, 8.26, 9.56], [-6.2, 10.33, 9.56], [-6.2, 8.26, 10.83], [-8.26, 10.33, 12.29], [-6.2, 8.26, 14.42], [-8.26, 10.33, 15.91], [-8.26, 8.26, 17.19], [-6.2, 10.33, 17.19], [-6.2, 8.26, 18.47], [-8.26, 10.33, 19.96], [-6.2, 8.26, 22.09], [-8.26, 10.33, 23.49], [-8.27, 8.26, 24.85], [-6.2, 10.32, 24.85], [-6.2, 8.25, 26.04], [-8.27, 10.32, 27.69], [-2.07, 4.13, 6.77], [-4.13, 6.2, 8.32], [-4.13, 4.13, 9.56], [-2.07, 6.2, 9.56], [-2.07, 4.13, 10.83], [-4.13, 6.2, 12.29], [-2.07, 4.13, 14.42], [-4.13, 6.2, 15.91], [-4.13, 4.13, 17.19], [-2.07, 6.2, 17.19], [-2.07, 4.13, 18.47], [-4.13, 6.2, 19.96], [-2.07, 4.13, 22.09], [-4.13, 6.2, 23.49], [-4.13, 4.13, 24.85], [-2.06, 6.2, 24.85], [-2.06, 4.13, 26.04], [-4.13, 6.19, 27.68], [-2.07, 8.26, 6.77], [-8.27, 6.2, 8.32], [-4.13, 8.26, 9.56], [-6.2, 6.2, 9.56], [-2.07, 8.26, 10.83], [-8.26, 6.2, 12.29], [-2.07, 8.26, 14.42], [-8.26, 6.2, 15.91], [-4.13, 8.26, 17.19], [-6.2, 6.2, 17.19], [-2.07, 8.26, 18.47], [-8.26, 6.2, 19.96], [-2.07, 8.26, 22.09], [-8.26, 6.19, 23.49], [-4.14, 8.26, 24.85], [-6.2, 6.19, 24.85], [-2.07, 8.26, 26.04], [-8.28, 6.18, 27.69], [-10.33, 8.26, 6.77], [-0.0, 2.06, 8.32], [-8.26, 12.39, 9.56], [2.06, 2.07, 9.56], [-10.33, 8.26, 10.83], [0.0, 2.07, 12.29], [-10.33, 8.26, 14.42], [0.0, 2.07, 15.91], [0.0, 0.0, 17.19], [-10.33, 10.33, 17.19], [-10.33, 8.26, 18.47], [0.0, 2.07, 19.96], [-10.33, 8.26, 22.09], [0.0, 2.07, 23.49], [-8.26, 12.39, 24.85], [-10.33, 10.32, 24.85], [-10.33, 8.26, 26.04], [0.01, 2.07, 27.69], [2.06, 4.13, 6.77], [-0.0, 6.2, 8.32], [0.0, 4.13, 9.56], [-2.07, 2.07, 9.56], [2.06, 4.13, 10.83], [0.0, 6.2, 12.29], [2.07, 4.13, 14.42], [0.0, 6.2, 15.91], [0.0, 4.13, 17.19], [-2.07, 2.07, 17.19], [2.07, 4.13, 18.47], [0.0, 6.2, 19.96], [2.07, 4.13, 22.09], [0.0, 6.2, 23.49], [0.0, 4.13, 24.85], [-2.06, 2.07, 24.85], [2.07, 4.13, 26.04], [0.02, 6.21, 27.69], [0.43, 4.56, 39.36], [-3.07, 2.07, 37.01], [0.45, 4.54, 34.61], [0.43, 6.31, 32.13], [0.01, 4.18, 29.59], [-1.22, 7.04, 39.36], [-4.72, 4.55, 37.01], [-1.21, 7.02, 34.61], [-5.06, 4.99, 32.15], [-2.02, 6.37, 29.56], [-2.46, 3.73, 39.36], [-1.83, 5.37, 37.01], [-2.44, 3.72, 34.61], [-2.0, 4.64, 31.97], [-3.96, 4.16, 29.55], [-5.77, 8.69, 39.36], [-9.26, 6.2, 37.01], [-5.75, 8.67, 34.61], [-8.68, 6.09, 32.13], [-6.24, 10.34, 29.59], [-7.0, 5.39, 39.36], [-6.37, 7.03, 37.01], [-6.99, 5.37, 34.61], [-6.24, 7.75, 31.98], [-6.25, 5.99, 29.57], [-4.11, 6.21, 39.36], [-3.48, 7.85, 37.01], [-4.1, 6.19, 34.61], [-3.13, 7.45, 32.14], [-4.32, 8.21, 29.55], [-7.42, 11.17, 39.36], [-10.91, 8.68, 37.01], [-7.4, 11.15, 34.61], [-10.61, 8.38, 32.04], [4.13, 4.13, 29.58], [-8.66, 7.86, 39.36], [-8.02, 9.5, 37.01], [-8.64, 7.85, 34.61], [-8.12, 9.95, 32.12], [-8.25, 8.21, 29.59], [-0.81, 1.25, 39.36], [-0.17, 2.9, 37.01], [-0.79, 1.24, 34.61], [-0.12, 2.45, 32.12], [-2.01, 2.07, 29.59], [-10.31, 10.34, 39.36], [2.72, 3.72, 37.01], [-10.29, 10.32, 34.61], [2.36, 4.01, 32.04], [-10.33, 10.32, 29.62]], "largest_force_eV_per_A": 0.057}, "notes_on_the_results": {"warnings": ["The Fermi level has reached r²SCAN's own conduction band, whose carriers hold it back, so the barriers are less sure. The edges are read just behind the relaxed atoms.", "A negative barrier's size isn't reliable, since the edges were corrected after the charge had settled, and the k-mesh misses the band's extremum. It means that there is little or no barrier, and that the other is about the gap.", "The joined cell has rearranged, moving an atom of Li in Li by 2.0 Å, and another search could end elsewhere."]}, "run_times": ["structure search with the learned potential PET-MAD and D3 (140 atoms): 190 s on 16 vCPUs (AMD EPYC).", "r²SCAN+rVV10 potentials and edges of a bulk crystal in our DFT code (6 atoms): 5 s on 16 vCPUs (AMD EPYC).", "HSE06 band edges of a bulk crystal in our DFT code (6 atoms): 14 s on 16 vCPUs (AMD EPYC).", "r²SCAN+rVV10 relaxation of a slab in our DFT code, 3 runs (50 to 140 atoms): 18 to 746 s each on 16 vCPUs (Intel Xeon).", "r²SCAN+rVV10 single point of a slab in our DFT code, 3 runs (50 to 140 atoms): 11 to 225 s each on 16 vCPUs (Intel Xeon)."]}